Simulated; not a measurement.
{"series": "Reactions of SiH2Cl2 in the gas: insertion at Si–Cl", "what_changes": "the other molecule", "about": "These values are gathered from the members' own records, and the series may have further members that aren't given here. A pair of members is compared in the methods that have both. The methods disagree on it if two put it in opposite orders, each by more than any stated margin, and it's otherwise too close to tell if one is within that margin. Signs are counted likewise. A percentage is null where the mean size is within the margin. Agreement between methods doesn't show that they're right.", "quantities": [{"quantity": "the reaction's enthalpy at 298 K, in kJ/mol", "methods_and_checks": ["Single points in def2-TZVPD in PySCF, on ωB97X-D3(BJ) structures (or in a few cases ωB97X-V's) that the learned potential OrbMol-v2 proposed, with harmonic thermal terms. Each is one reaction of free molecules in the gas, which was listed by rule, and the pair may react faster in another way. Against measurements on small molecules, ωB97M-V missed three of our five marks. Its reaction enthalpies are off by 7 kJ/mol on average (8%) in 27 cases with no transition metal, which passed, and by 20 (24%) in 14 with one, which missed. Its 16 rates of abstraction are off threefold on average, which passed. Its 12 other rates are off twentyfold, and their changes between like cases by 106%, which missed. The worst are its only two of transition metals: Ti(NMe2)4 with NH3 is ten million times too slow, for no known reason, and Fe(CO)4 with H2, which changes spin, 20,000 times too fast. Its 20 activation energies are off by 7 kJ/mol (42%), which missed. In that order CCSD(T), which lacks that Ti case, is off by 6%, 16%, elevenfold, eightfold and 21%. Four more cases have no calculated rate. Nearly all the rates are of silanes and germanes, and none is of Mo, W, Ru, Rh or Ir, nor of an exchange between centres, a silylation, an addition to an oxo or a transfer of O."], "members": [{"member": "SiH2Cl2 + GeH2 → GeH2ClSiH2Cl", "note": "Its own record has doubts.", "ωB97M-V": -136.5, "PW6B95-D3(BJ)": -144.1, "PBE0-D3(BJ)": -161.2, "r²SCAN-D4": -161.7}, {"member": "SiH2Cl2 + SiCl2 → SiH2ClSiCl3", "note": "Its own record has doubts.", "ωB97M-V": -123.4, "PW6B95-D3(BJ)": -133.5, "PBE0-D3(BJ)": -151.3, "r²SCAN-D4": -150.4}, {"member": "SiH2Cl2 + SiF2 → SiH2ClSiClF2", "note": "Its own record has doubts.", "ωB97M-V": -112.4, "PW6B95-D3(BJ)": -126.8, "PBE0-D3(BJ)": -143.8, "r²SCAN-D4": -148.8}, {"member": "SiH2Cl2 + SiH2 → SiH2ClSiH2Cl", "note": "Its own record has doubts.", "ωB97M-V": -208.0, "PW6B95-D3(BJ)": -223.3, "PBE0-D3(BJ)": -237.4, "r²SCAN-D4": -239.3}, {"member": "SiH2Cl2 + SiHCl → SiH2ClSiHCl2", "note": "Its own record has doubts.", "ωB97M-V": -171.7, "PW6B95-D3(BJ)": -183.8, "PBE0-D3(BJ)": -200.0, "r²SCAN-D4": -200.9}], "agreement": {"margin": 4.0, "all methods": {"on_each_member's_sign": {"agree": 5, "disagree": 0}, "on_each_pair's_order": {"agree": 9, "disagree": 0, "too_close_to_tell": 1}}, "PW6B95-D3(BJ) against ωB97M-V": {"on_each_member's_sign": {"agree": 5, "disagree": 0}, "on_each_pair's_order": {"agree": 10, "disagree": 0}, "mean_difference": -11.9, "mean_absolute_difference_as_percent_of_the_mean_size": 7.9, "mean_absolute_difference_in_changes_between_members_as_percent_of_their_mean_size": 8.2}, "PBE0-D3(BJ) against ωB97M-V": {"on_each_member's_sign": {"agree": 5, "disagree": 0}, "on_each_pair's_order": {"agree": 10, "disagree": 0}, "mean_difference": -28.3, "mean_absolute_difference_as_percent_of_the_mean_size": 18.8, "mean_absolute_difference_in_changes_between_members_as_percent_of_their_mean_size": 6.2}, "r²SCAN-D4 against ωB97M-V": {"on_each_member's_sign": {"agree": 5, "disagree": 0}, "on_each_pair's_order": {"agree": 9, "disagree": 0, "too_close_to_tell": 1}, "mean_difference": -29.8, "mean_absolute_difference_as_percent_of_the_mean_size": 19.8, "mean_absolute_difference_in_changes_between_members_as_percent_of_their_mean_size": 11.1}}}, {"quantity": "the enthalpy of the fastest path's highest saddle over the free reactants at 298 K, in kJ/mol", "methods_and_checks": ["Single points in def2-TZVPD in PySCF, on ωB97X-D3(BJ) structures (or in a few cases ωB97X-V's) that the learned potential OrbMol-v2 proposed, with harmonic thermal terms. Each is one reaction of free molecules in the gas, which was listed by rule, and the pair may react faster in another way. Against measurements on small molecules, ωB97M-V missed three of our five marks. Its reaction enthalpies are off by 7 kJ/mol on average (8%) in 27 cases with no transition metal, which passed, and by 20 (24%) in 14 with one, which missed. Its 16 rates of abstraction are off threefold on average, which passed. Its 12 other rates are off twentyfold, and their changes between like cases by 106%, which missed. The worst are its only two of transition metals: Ti(NMe2)4 with NH3 is ten million times too slow, for no known reason, and Fe(CO)4 with H2, which changes spin, 20,000 times too fast. Its 20 activation energies are off by 7 kJ/mol (42%), which missed. In that order CCSD(T), which lacks that Ti case, is off by 6%, 16%, elevenfold, eightfold and 21%. Four more cases have no calculated rate. Nearly all the rates are of silanes and germanes, and none is of Mo, W, Ru, Rh or Ir, nor of an exchange between centres, a silylation, an addition to an oxo or a transfer of O."], "members": [{"member": "SiH2Cl2 + GeH2 → GeH2ClSiH2Cl", "note": "Its own record has doubts.", "ωB97M-V": 9.3, "PW6B95-D3(BJ)": -3.8, "PBE0-D3(BJ)": -12.7, "r²SCAN-D4": -15.6}, {"member": "SiH2Cl2 + SiCl2 → SiH2ClSiCl3", "note": "Its own record has doubts.", "ωB97M-V": 46.2, "PW6B95-D3(BJ)": 30.5, "PBE0-D3(BJ)": 18.1, "r²SCAN-D4": 18.3}, {"member": "SiH2Cl2 + SiF2 → SiH2ClSiClF2", "note": "Its own record has doubts.", "ωB97M-V": 63.6, "PW6B95-D3(BJ)": 46.0, "PBE0-D3(BJ)": 34.1, "r²SCAN-D4": 29.9}, {"member": "SiH2Cl2 + SiH2 → SiH2ClSiH2Cl", "note": "Its own record has doubts.", "ωB97M-V": -31.3, "PW6B95-D3(BJ)": -48.3, "PBE0-D3(BJ)": -56.8, "r²SCAN-D4": -57.9}, {"member": "SiH2Cl2 + SiHCl → SiH2ClSiHCl2", "note": "Its own record has doubts.", "ωB97M-V": 1.0, "PW6B95-D3(BJ)": -15.2, "PBE0-D3(BJ)": -26.1, "r²SCAN-D4": -27.1}], "agreement": {"margin": 4.0, "all methods": {"on_each_member's_sign": {"agree": 3, "disagree": 1, "too_close_to_tell": 1}, "on_each_pair's_order": {"agree": 10, "disagree": 0}}, "PW6B95-D3(BJ) against ωB97M-V": {"on_each_member's_sign": {"agree": 3, "disagree": 0, "too_close_to_tell": 2}, "on_each_pair's_order": {"agree": 10, "disagree": 0}, "mean_difference": -15.9, "mean_absolute_difference_as_percent_of_the_mean_size": 52.6, "mean_absolute_difference_in_changes_between_members_as_percent_of_their_mean_size": 4.4}, "PBE0-D3(BJ) against ωB97M-V": {"on_each_member's_sign": {"agree": 3, "disagree": 1, "too_close_to_tell": 1}, "on_each_pair's_order": {"agree": 10, "disagree": 0}, "mean_difference": -26.4, "mean_absolute_difference_as_percent_of_the_mean_size": 87.3, "mean_absolute_difference_in_changes_between_members_as_percent_of_their_mean_size": 7.5}, "r²SCAN-D4 against ωB97M-V": {"on_each_member's_sign": {"agree": 3, "disagree": 1, "too_close_to_tell": 1}, "on_each_pair's_order": {"agree": 10, "disagree": 0}, "mean_difference": -28.2, "mean_absolute_difference_as_percent_of_the_mean_size": 93.3, "mean_absolute_difference_in_changes_between_members_as_percent_of_their_mean_size": 8.1}}}]}